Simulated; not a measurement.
{"series": "The cleavage of tetragonal crystals on (1 0 1)", "what_changes": "the crystal", "about": "These values are gathered from the members' own records, and the series may have further members that aren't given here. A pair of members is compared in the methods that have both. The methods disagree on it if two put it in opposite orders, each by more than any stated margin, and it's otherwise too close to tell if one is within that margin. Signs are counted likewise. A percentage is null where the mean size is within the margin. Agreement between methods doesn't show that they're right.", "quantities": [{"quantity": "the lowest relaxed work of separation, in J/m²", "methods_and_checks": ["The work of separation is the energy to part the crystal at a cut, per unit area, and so is the sum of the two new faces' energies. The rigid one moves the two sides apart with no atom relaxed, and the traction is its slope with the opening. r²SCAN relaxed a member in VASP 6.6.1 (a patched build), and any other functional is a single point on its structures, strained to its own lattice but for HSE06 and r²SCAN+rVV10. On the cases calculated so far, the main method missed its check against published measurements, most of them taken from abstracts or at second hand: Griffith's toughness was off by 31% (0.18 MPa√m) at the median of 37 measured planes of brittle crystals, and too low in 25, and the order was right in 92% of the pairs whose measurements differ by over 30%. The plane of lowest toughness was one that is seen to cleave most readily in 36 of 47 crystals."], "members": [{"member": "ZrO2", "r2SCAN": 2.48, "PBEsol": 2.31, "r2SCAN+rVV10": 2.93, "HSE06": 2.3}, {"member": "HfO2", "r2SCAN": 2.66, "PBEsol": 2.47, "r2SCAN+rVV10": 3.15, "HSE06": 2.42}], "agreement": {"margin": 0.03, "all methods": {"on_each_member's_sign": {"agree": 2, "disagree": 0}, "on_each_pair's_order": {"agree": 1, "disagree": 0}}, "PBEsol against r2SCAN": {"on_each_member's_sign": {"agree": 2, "disagree": 0}, "on_each_pair's_order": {"agree": 1, "disagree": 0}, "mean_difference": -0.18, "mean_absolute_difference_as_percent_of_the_mean_size": 7.0, "mean_absolute_difference_in_changes_between_members_as_percent_of_their_mean_size": 11.1}, "r2SCAN+rVV10 against r2SCAN": {"on_each_member's_sign": {"agree": 2, "disagree": 0}, "on_each_pair's_order": {"agree": 1, "disagree": 0}, "mean_difference": 0.47, "mean_absolute_difference_as_percent_of_the_mean_size": 18.3, "mean_absolute_difference_in_changes_between_members_as_percent_of_their_mean_size": 22.2}, "HSE06 against r2SCAN": {"on_each_member's_sign": {"agree": 2, "disagree": 0}, "on_each_pair's_order": {"agree": 1, "disagree": 0}, "mean_difference": -0.21, "mean_absolute_difference_as_percent_of_the_mean_size": 8.2, "mean_absolute_difference_in_changes_between_members_as_percent_of_their_mean_size": 33.3}}}, {"quantity": "the rigid work of separation, in J/m²", "methods_and_checks": ["The work of separation is the energy to part the crystal at a cut, per unit area, and so is the sum of the two new faces' energies. The rigid one moves the two sides apart with no atom relaxed, and the traction is its slope with the opening. r²SCAN relaxed a member in VASP 6.6.1 (a patched build), and any other functional is a single point on its structures, strained to its own lattice but for HSE06 and r²SCAN+rVV10. On the cases calculated so far, the main method missed its check against published measurements, most of them taken from abstracts or at second hand: Griffith's toughness was off by 31% (0.18 MPa√m) at the median of 37 measured planes of brittle crystals, and too low in 25, and the order was right in 92% of the pairs whose measurements differ by over 30%. The plane of lowest toughness was one that is seen to cleave most readily in 36 of 47 crystals."], "members": [{"member": "ZrO2", "r2SCAN": 2.77, "PBEsol": 2.6, "r2SCAN+rVV10": 3.22}, {"member": "HfO2", "r2SCAN": 2.94, "PBEsol": 2.75, "r2SCAN+rVV10": 3.44}], "agreement": {"margin": 0.03, "all methods": {"on_each_member's_sign": {"agree": 2, "disagree": 0}, "on_each_pair's_order": {"agree": 1, "disagree": 0}}, "PBEsol against r2SCAN": {"on_each_member's_sign": {"agree": 2, "disagree": 0}, "on_each_pair's_order": {"agree": 1, "disagree": 0}, "mean_difference": -0.18, "mean_absolute_difference_as_percent_of_the_mean_size": 6.3, "mean_absolute_difference_in_changes_between_members_as_percent_of_their_mean_size": 11.8}, "r2SCAN+rVV10 against r2SCAN": {"on_each_member's_sign": {"agree": 2, "disagree": 0}, "on_each_pair's_order": {"agree": 1, "disagree": 0}, "mean_difference": 0.475, "mean_absolute_difference_as_percent_of_the_mean_size": 16.6, "mean_absolute_difference_in_changes_between_members_as_percent_of_their_mean_size": 29.4}}}, {"quantity": "the peak of the rigid traction, in GPa", "methods_and_checks": ["The work of separation is the energy to part the crystal at a cut, per unit area, and so is the sum of the two new faces' energies. The rigid one moves the two sides apart with no atom relaxed, and the traction is its slope with the opening. r²SCAN relaxed a member in VASP 6.6.1 (a patched build), and any other functional is a single point on its structures, strained to its own lattice but for HSE06 and r²SCAN+rVV10. On the cases calculated so far, the main method missed its check against published measurements, most of them taken from abstracts or at second hand: Griffith's toughness was off by 31% (0.18 MPa√m) at the median of 37 measured planes of brittle crystals, and too low in 25, and the order was right in 92% of the pairs whose measurements differ by over 30%. The plane of lowest toughness was one that is seen to cleave most readily in 36 of 47 crystals."], "members": [{"member": "ZrO2", "r2SCAN": 24.7, "PBEsol": 24.1, "r2SCAN+rVV10": 26.2}, {"member": "HfO2", "r2SCAN": 26.9, "PBEsol": 26.0, "r2SCAN+rVV10": 28.7}], "agreement": {"margin": 0.3, "all methods": {"on_each_member's_sign": {"agree": 2, "disagree": 0}, "on_each_pair's_order": {"agree": 1, "disagree": 0}}, "PBEsol against r2SCAN": {"on_each_member's_sign": {"agree": 2, "disagree": 0}, "on_each_pair's_order": {"agree": 1, "disagree": 0}, "mean_difference": -0.75, "mean_absolute_difference_as_percent_of_the_mean_size": 2.9, "mean_absolute_difference_in_changes_between_members_as_percent_of_their_mean_size": 13.6}, "r2SCAN+rVV10 against r2SCAN": {"on_each_member's_sign": {"agree": 2, "disagree": 0}, "on_each_pair's_order": {"agree": 1, "disagree": 0}, "mean_difference": 1.65, "mean_absolute_difference_as_percent_of_the_mean_size": 6.4, "mean_absolute_difference_in_changes_between_members_as_percent_of_their_mean_size": 13.6}}}, {"quantity": "Griffith's toughness at its least, in MPa√m", "methods_and_checks": ["The work of separation is the energy to part the crystal at a cut, per unit area, and so is the sum of the two new faces' energies. The rigid one moves the two sides apart with no atom relaxed, and the traction is its slope with the opening. r²SCAN relaxed a member in VASP 6.6.1 (a patched build), and any other functional is a single point on its structures, strained to its own lattice but for HSE06 and r²SCAN+rVV10. On the cases calculated so far, the main method missed its check against published measurements, most of them taken from abstracts or at second hand: Griffith's toughness was off by 31% (0.18 MPa√m) at the median of 37 measured planes of brittle crystals, and too low in 25, and the order was right in 92% of the pairs whose measurements differ by over 30%. The plane of lowest toughness was one that is seen to cleave most readily in 36 of 47 crystals."], "members": [{"member": "ZrO2", "r2SCAN": 0.67}, {"member": "HfO2", "r2SCAN": 0.68}]}]}